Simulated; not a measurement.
{"series": "Adsorption of H2O on H-ended (100) faces, beyond DFT", "what_changes": "the semiconductor", "about": "These values are gathered from the members' own records, and the series may have further members that aren't given here. A pair of members is compared in the methods that have both. The methods disagree on it if two put it in opposite orders, each by more than any stated margin, and it's otherwise too close to tell if one is within that margin. Signs are counted likewise. A percentage is null where the mean size is within the margin. Agreement between methods doesn't show that they're right.", "quantities": [{"quantity": "adsorption energy, in eV", "methods_and_checks": ["Plane-wave PAW DFT, with one adsorbate in a periodic slab's cell. A learned potential proposed the poses, r²SCAN+rVV10 relaxed the best, and the other functionals took its lowest structure, which they relaxed again on metals and left as it was elsewhere, so another form may be lower in them. Each value is for the lowest structure found in which the adsorbate stays whole, counted from the clean slab and the free adsorbate, and is negative for binding. A member that reacted in every start, or in effect in its lowest structure, is missing. Reactions weren't searched for and no barrier was calculated, so a member with no remark on a lower product may be only metastable too. Members can also differ in their cell, as each one's coverage shows, and unlike surfaces in their slab's thickness and in how fully they're ended. The methods beyond DFT are single points on r²SCAN+rVV10's structures. The RPA takes the whole slab and PBEsol's orbitals, and rSE adds renormalised single excitations. A CCSD(T)-corrected value is RPA+rSE's on the slab, or failing that r²SCAN+rVV10's, plus CCSD(T)'s difference from it on a capped cluster."], "members": [{"member": "diamond(100)-(2×1), with one H on each dimer atom", "note": "1.0 per nm²; no bond to the surface; in r²SCAN+rVV10 its class is unchecked against measurements; in CCSD(T) its class is unchecked against measurements", "CCSD(T)-corrected": -0.12, "RPA+rSE": -0.13, "RPA": -0.08, "r²SCAN+rVV10": -0.15, "rev-vdW-DF2": -0.11, "RPBE-D3": -0.15, "HSE06-D3": -0.13, "ωB97M-V": -0.14}, {"member": "Si(100)-(2×1), with one H on each dimer atom", "note": "0.8 per nm²; no bond to the surface; in r²SCAN+rVV10 its class is unchecked against measurements; in CCSD(T) its class is unchecked against measurements", "CCSD(T)-corrected": -0.21, "RPA+rSE": -0.26, "RPA": -0.14, "r²SCAN+rVV10": -0.25, "rev-vdW-DF2": -0.21, "RPBE-D3": -0.18, "HSE06-D3": -0.23, "ωB97M-V": -0.26}, {"member": "Si₀.₅Ge₀.₅(100)-(2×1), with one H on each dimer atom", "note": "0.8 per nm²; no bond to the surface; in r²SCAN+rVV10 its class is unchecked against measurements; in RPA+rSE its class is unchecked against measurements", "RPA+rSE": -0.26, "RPA": -0.16, "r²SCAN+rVV10": -0.26, "rev-vdW-DF2": -0.22, "RPBE-D3": -0.2, "HSE06-D3": -0.24, "ωB97M-V": -0.27}, {"member": "Ge(100)-(2×1), with one H on each dimer atom", "note": "0.8 per nm²; no bond to the surface; in r²SCAN+rVV10 its class is unchecked against measurements; in RPA+rSE its class is unchecked against measurements", "RPA+rSE": -0.26, "RPA": -0.17, "r²SCAN+rVV10": -0.26, "rev-vdW-DF2": -0.21, "RPBE-D3": -0.21, "HSE06-D3": -0.24, "ωB97M-V": -0.27}], "agreement": {"margin": 0.05, "all methods": {"on_each_member's_sign": {"agree": 4, "disagree": 0}, "on_each_pair's_order": {"agree": 1, "disagree": 0, "too_close_to_tell": 5}}, "RPA against RPA+rSE": {"on_each_member's_sign": {"agree": 4, "disagree": 0}, "on_each_pair's_order": {"agree": 3, "disagree": 0, "too_close_to_tell": 3}, "mean_difference": 0.09, "mean_absolute_difference_as_percent_of_the_mean_size": 39.6, "mean_absolute_difference_in_changes_between_members_as_percent_of_their_mean_size": 56.4}, "r²SCAN+rVV10 against RPA+rSE": {"on_each_member's_sign": {"agree": 4, "disagree": 0}, "on_each_pair's_order": {"agree": 3, "disagree": 0, "too_close_to_tell": 3}, "mean_difference": -0.0025, "mean_absolute_difference_as_percent_of_the_mean_size": 3.3, "mean_absolute_difference_in_changes_between_members_as_percent_of_their_mean_size": 23.1}, "rev-vdW-DF2 against RPA+rSE": {"on_each_member's_sign": {"agree": 4, "disagree": 0}, "on_each_pair's_order": {"agree": 3, "disagree": 0, "too_close_to_tell": 3}, "mean_difference": 0.04, "mean_absolute_difference_as_percent_of_the_mean_size": 17.6, "mean_absolute_difference_in_changes_between_members_as_percent_of_their_mean_size": 25.6}, "RPBE-D3 against RPA+rSE": {"on_each_member's_sign": {"agree": 4, "disagree": 0}, "on_each_pair's_order": {"agree": 1, "disagree": 0, "too_close_to_tell": 5}, "mean_difference": 0.0425, "mean_absolute_difference_as_percent_of_the_mean_size": 23.1, "mean_absolute_difference_in_changes_between_members_as_percent_of_their_mean_size": 79.5}, "HSE06-D3 against RPA+rSE": {"on_each_member's_sign": {"agree": 4, "disagree": 0}, "on_each_pair's_order": {"agree": 3, "disagree": 0, "too_close_to_tell": 3}, "mean_difference": 0.0175, "mean_absolute_difference_as_percent_of_the_mean_size": 7.7, "mean_absolute_difference_in_changes_between_members_as_percent_of_their_mean_size": 23.1}, "ωB97M-V against RPA+rSE": {"on_each_member's_sign": {"agree": 4, "disagree": 0}, "on_each_pair's_order": {"agree": 3, "disagree": 0, "too_close_to_tell": 3}, "mean_difference": -0.0075, "mean_absolute_difference_as_percent_of_the_mean_size": 3.3, "mean_absolute_difference_in_changes_between_members_as_percent_of_their_mean_size": 7.7}, "CCSD(T)-corrected against RPA+rSE": {"on_each_member's_sign": {"agree": 2, "disagree": 0}, "on_each_pair's_order": {"agree": 1, "disagree": 0}, "mean_difference": 0.03, "mean_absolute_difference_as_percent_of_the_mean_size": 15.4, "mean_absolute_difference_in_changes_between_members_as_percent_of_their_mean_size": 30.8}}}]}